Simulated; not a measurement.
{"formula": "La6Ge3Se14", "space_group": "P3", "property": "band gap", "method": {"name": "HSE06, without phonons or spin–orbit coupling, but for the values that name the coupling", "program": "dft", "known_error": "In our tests on 150 semiconductors to which it gave 1 to 4 eV, HSE06 missed the measured gap by 0.3 eV on average, and was up to about 1 eV too narrow in ionic ones."}, "notes": ["HSE06's band edges were sought on its k-mesh, at points where the ground state's bands lie at or near their edges, and where its own levels pointed to a narrower gap. So a place that symmetry doesn't fix is usually taken from those bands, and is only rough.", "Coordinates of k are in the reciprocal axes of the conventional cell."], "values": {"band_gap_eV": 1.78, "gap_type": "indirect", "valence_top_at": "near k = (0.33, 0.33, 0.45)", "conduction_bottom_at": "near k = (0, 0, 0.36)", "least_direct_gap_eV": 1.91, "least_direct_gap_at": "near k = (0.31, 0.31, 0.47)", "band_gap_with_spin_orbit_eV": 1.77}, "structure": {"cell": {"a": 10.781, "c": 6.103}, "sites": [["La", "3d", 0.0237, 0.4615, 0], ["La", "3d", 0.308, 0.2038, 0.5063], ["Ge", "1a", 0, 0, 0.0924], ["Ge", "1b", "1/3", "2/3", 0.5847], ["Ge", "1c", "2/3", "1/3", 0.2423], ["Se", "1a", 0, 0, 0.7119], ["Se", "1b", "1/3", "2/3", 0.2049], ["Se", "3d", 0.0835, 0.2312, 0.2436], ["Se", "3d", 0.1857, 0.75, 0.7382], ["Se", "3d", 0.4103, 0.2423, 0.9922], ["Se", "3d", 0.5056, 0.0796, 0.4815]], "relaxed_in": "r²SCAN+rVV10", "starting_structure": "a guess, made by putting other elements into another crystal's structure, and relaxing or resizing it with learned potentials"}, "ground_state": {"method": "r²SCAN+rVV10", "program": "dft", "energy_above_hull_meV_per_atom": 0, "band_gap_eV": 1.31, "magnetic_order": "none"}, "notes_on_the_results": {"notes": ["The gap with spin–orbit coupling is HSE06's, less the 0.01 eV that the coupling takes from the gap in r²SCAN on this structure."]}, "run_times": {"this_property": ["HSE06 single point with band energies (23 atoms, 36 k-points, bands at 7 k-points): 2.6 min on 32 vCPUs (Intel Xeon).", "r²SCAN single point (23 atoms, 18 k-points): 28 s on 4 vCPUs (Intel Xeon).", "r²SCAN single point (23 atoms, 72 k-points): 30 s on 16 vCPUs (Intel Xeon).", "r²SCAN single point with band energies, 3 runs (23 atoms, 18 k-points): from 36 s (bands at 34 k-points) to 59 s (bands at 70 k-points) on 16 vCPUs (Intel Xeon), summing to 2.3 min.", "r²SCAN+SOC single point with band energies (23 atoms, 18 k-points, with a search for the band edges over many further k-points): 5.6 min on 16 vCPUs (Intel Xeon).", "Together these used 3.7 vCPU-hours.", "Of these, the runs added for a study of the band edges with spin–orbit coupling (methods run: r²SCAN, r²SCAN+SOC) used 2.3 vCPU-hours.", "A calculation may also rest on runs that weren't added for it."]}}